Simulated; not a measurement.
{"formula": "CaPd2In5", "space_group": "Immm", "property": "Bader charges", "method": {"name": "r²SCAN, with Bader's analysis of the density", "program": "our DFT code", "known_error": "In our tests on over 100 crystals, our DFT code's and VASP's mean charges of an element differed by 0.01 e in the median, and by about 0.3 e at most, in perchlorates, where our DFT code's match a calculation with all the electrons."}, "notes": ["A Bader charge is not an oxidation state: in a salt it's usually smaller, and in an alloy it also counts how the atoms share the space.", "Our own script averages the atoms' charges, and gives any maximum of the density on a bond between two like atoms of a non-metal or metalloid to those atoms.", "Electrons between the atoms, as in an electride, count as an atom's unless the density has a maximum there."], "values": {"mean_charges_e": {"Ca": 1.45, "Pd": -1.03, "In": 0.12}, "mean_basin_volumes_Å3": {"Ca": 16.6, "Pd": 24.4, "In": 23.6}}, "structure": {"cell": {"a": 4.247, "b": 8.114, "c": 10.645}, "sites": [["Ca", "2a", 0, 0, 0], ["Pd", "4j", 0.5, 0, 0.2511], ["In", "2d", 0.5, 0, 0.5], ["In", "8l", 0, 0.1966, 0.3495]], "relaxed_in": "r²SCAN", "starting_structure": "a guess, made by putting other elements into a known structure and scaling its cell"}, "ground_state": {"method": "r²SCAN", "program": "our DFT code", "energy_above_hull_meV_per_atom": 66, "magnetic_order": "none"}, "run_times": {"this_property": ["Our DFT code, r²SCAN single point with Bader charges (8 atoms, 540 k-points): 23 s on 4 vCPUs (Intel Xeon)."]}}